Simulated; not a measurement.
{"series": "Adsorption of CF4 on monoclinic HfO₂(001)", "what_changes": "how the surface is ended", "about": "These values are gathered from the members' own records, and the series may have further members that aren't given here. A pair of members is compared in the methods that have both. The methods disagree on it if two put it in opposite orders, each by more than any stated margin, and it's otherwise too close to tell if one is within that margin. Signs are counted likewise. A percentage is null where the mean size is within the margin. Agreement between methods doesn't show that they're right.", "quantities": [{"quantity": "adsorption energy, in eV", "methods_and_checks": ["Plane-wave PAW DFT, with one adsorbate in a periodic slab's cell. A learned potential proposed the poses, r²SCAN+rVV10 relaxed the best, and the other functionals took its lowest structure, which they relaxed again on metals and left as it was elsewhere, so another form may be lower in them. Each value is for the lowest structure found in which the adsorbate stays whole, counted from the clean slab and the free adsorbate, and is negative for binding. A member that reacted in every start, or in effect in its lowest structure, is missing. Reactions weren't searched for and no barrier was calculated, so a member with no remark on a lower product may be only metastable too. Members can also differ in their cell, as each one's coverage shows, and unlike surfaces in their slab's thickness and in how fully they're ended."], "members": [{"member": "bare monoclinic HfO₂(001)", "note": "0.9 per nm²; F bonded to the surface's Hf at 2.52 Å; counted from a metastable form of the clean slab; its class is unchecked against measurements", "r²SCAN+rVV10": -0.4, "rev-vdW-DF2": -0.21, "RPBE-D3": -0.05, "HSE06-D3": -0.25, "ωB97M-V": -0.38}, {"member": "fluorinated monoclinic HfO₂(001), with 7.6 bridging F per nm²", "note": "0.9 per nm²; F bonded to the surface's Hf at 2.55 Å; counted from a metastable form of the clean slab; its class is unchecked against measurements", "r²SCAN+rVV10": -0.42, "rev-vdW-DF2": -0.24, "RPBE-D3": -0.09, "HSE06-D3": -0.26, "ωB97M-V": -0.39}, {"member": "aminated monoclinic HfO₂(001), with 3.8 bridging NH₂ and 3.8 bridging OH per nm²", "note": "0.9 per nm²; no bond to the surface; counted from a metastable form of the clean slab; its class is unchecked against measurements", "r²SCAN+rVV10": -0.31, "rev-vdW-DF2": -0.19, "RPBE-D3": -0.16, "HSE06-D3": -0.22, "ωB97M-V": -0.3}, {"member": "hydroxylated monoclinic HfO₂(001), with 7.6 bridging OH per nm²", "note": "0.9 per nm²; no bond to the surface; its class is unchecked against measurements", "r²SCAN+rVV10": -0.32, "rev-vdW-DF2": -0.2, "RPBE-D3": -0.16, "HSE06-D3": -0.22, "ωB97M-V": -0.31}], "agreement": {"margin": 0.05, "all methods": {"on_each_member's_sign": {"agree": 3, "disagree": 0, "too_close_to_tell": 1}, "on_each_pair's_order": {"agree": 0, "disagree": 4, "too_close_to_tell": 2}}, "rev-vdW-DF2 against r²SCAN+rVV10": {"on_each_member's_sign": {"agree": 4, "disagree": 0}, "on_each_pair's_order": {"agree": 0, "disagree": 0, "too_close_to_tell": 6}, "mean_difference": 0.152, "mean_absolute_difference_as_percent_of_the_mean_size": 42.1, "mean_absolute_difference_in_changes_between_members_as_percent_of_their_mean_size": 65.9}, "RPBE-D3 against r²SCAN+rVV10": {"on_each_member's_sign": {"agree": 3, "disagree": 0, "too_close_to_tell": 1}, "on_each_pair's_order": {"agree": 0, "disagree": 4, "too_close_to_tell": 2}, "mean_difference": 0.247, "mean_absolute_difference_as_percent_of_the_mean_size": 68.3, "mean_absolute_difference_in_changes_between_members_as_percent_of_their_mean_size": 187.8}, "HSE06-D3 against r²SCAN+rVV10": {"on_each_member's_sign": {"agree": 4, "disagree": 0}, "on_each_pair's_order": {"agree": 0, "disagree": 0, "too_close_to_tell": 6}, "mean_difference": 0.125, "mean_absolute_difference_as_percent_of_the_mean_size": 34.5, "mean_absolute_difference_in_changes_between_members_as_percent_of_their_mean_size": 63.4}, "ωB97M-V against r²SCAN+rVV10": {"on_each_member's_sign": {"agree": 4, "disagree": 0}, "on_each_pair's_order": {"agree": 4, "disagree": 0, "too_close_to_tell": 2}, "mean_difference": 0.0175, "mean_absolute_difference_as_percent_of_the_mean_size": 4.8, "mean_absolute_difference_in_changes_between_members_as_percent_of_their_mean_size": 17.1}}}]}